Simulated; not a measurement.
{"material": "Pnma SrNbO₃(100) on R-3m CdCN₂(11-20)", "family": "metals on semiconductors and insulators", "design": {"substrate": "CdCN2", "film": "SrNbO3", "fit": 1}, "method": "One abrupt interface between two stoichiometric slabs in vacuum, at 0 K, with the film strained to the substrate. Indices are on the axes of each space group's standard setting. Each crystal was relaxed beforehand in r²SCAN+rVV10 in VASP. The learned potential PET-MAD ranked its faces and endings, and with D3 chose the arrangement, and but for magnetic metals and some other magnets set the film's thinning and inner displacements and each slab's far face, which DFT holds as they are. r²SCAN+rVV10 in our DFT code (PAW, 480 eV, dipole correction) relaxed up to 6 Å on each side of the interface, and the same atoms of each slab alone, for up to three pairs of endings. The values are those of the pair with the highest work of separation less the cost of its two cuts, which is the potential's less what the bare slabs gain in DFT. Band edges are those of the unstrained bulk crystals in HSE06, plus any spin–orbit shift from r²SCAN in VASP, lined up by the atoms' potentials in each slab's middle, and followed to the interface along any field there.", "check_against_measurements": {"summary": "The barriers were compared with published measurements on 249 pairs, whatever face was measured and with a pair's two barriers related by its measured gap, and were 0.45 eV off for electrons and 0.53 for holes (root mean square), with the largest misses on wide gaps. Their differences between two substrates under one metal beat predicting none, though for electrons only narrowly without the gaps of over 5 eV, but those between two metals on one substrate didn't: they were 0.44 eV off against 0.38, though 70% of those measured at 0.2 eV or more had the right sign. The works were compared with those of 62 pairs, mostly from liquid drops on ceramics or glass and then raised by 28% (the median by which the solid metals' calculated surface energies exceed their liquids' measured surface tensions), and were 0.76 J/m² too high on average, most of all on nitrides, SiC and diamond, and their differences were worse than predicting none (1.04 against 0.54 J/m²). The dipole is unchecked. Where two metals' barriers were calculated to differ by 0.65 eV or more, the measured difference was typically a third of that, so a ranking of metals is the calculation's, and may not hold in real contacts. The 25 electron barriers that were calculated at 0.6 eV or less, with 1.5 eV or more for holes, were 0.5 eV too low on average. About a fifth of the library was added after this comparison: most of its magnets, ordered alloys and semimetals, every crystal of over 24 atoms, and those with Pr, Nd or a noble gas. Eleven electron barriers with those metals, seven of them Cr's, were then 0.77 eV off, or 0.43 without Cr on BN, which was 2.2 eV too low. Three more were stopped unfinished.", "properties": {"electron barrier": {"bar": "missed, with an error in a change of substrate of 0.63 eV, against a bar of 0.40 and 1.31 for predicting no change", "least_change_taken_as_resolved": "0.65 eV"}, "hole barrier": {"bar": "missed, with an error in a change of substrate of 0.80 eV, against a bar of 0.40 and 1.71 for predicting no change", "least_change_taken_as_resolved": "0.8 eV"}}, "failed": {"a barrier's change between two metals on one substrate": "an error of 0.44 eV, against a bar of 0.40 and 0.38 for predicting no change", "work of separation": "an error in a change of 1.04 J/m², against a bar of 0.45 and 0.54 for predicting no change"}}, "known_limit": "Against measurements of liquid metals on crystals with a gap, this method's works of separation did worse than predicting no change. They are those of ideal, clean faces, and can be many times the measured ones, above all on diamond, SiC and nitrides. Our DFT code often warns that a k-mesh, which is shifted off Γ, lacks the crystal's symmetry. For 107 bulk crystals with that warning, the HSE06 gaps were within 0.1 eV of VASP's. Its effect on the slabs is untested.", "warnings": ["SrNbO₃ is taken to have no magnetic order, and so has no spin here, whether or not r²SCAN would give it a moment.", "Nothing tests how far the two crystals would react in time, or whether this interface could be grown. Other faces, endings or oxygen contents can give very different values."], "caution": "Some of these results are doubtful; see the notes after them.", "substrate": {"formula": "CdCN2", "space_group": "R-3m", "lattice_lengths_A": [3.533, 3.533, 14.586], "face": "(11-20)", "cells_in_the_ending": 1, "outer_planes_before_relaxing": "CdCN₂, CdCN₂ at 1.8 Å", "on_the_relaxed_bare_face": "each element's outermost atom lies at a depth of 0.0 Å for C, 0.0 Å for N and 0.1 Å for Cd", "hse06_gap_eV": 3.6, "r2scan_rvv10_gap_without_spin_orbit_coupling_eV": 2.73, "spin_orbit_coupling_included": true, "bare_ionisation_energy_eV": 5.53, "bare_electron_affinity_eV": 1.93}, "film": {"formula": "SrNbO3", "space_group": "Pnma", "lattice_lengths_A": [5.676, 8.051, 5.684], "face": "(100)", "cells_in_the_ending": 1, "outer_planes_before_relaxing": "SrNb₂O₂, O₄ at 1.4 Å, Sr₂Nb₂O₂ at 2.9 Å (the cut goes through a plane of Sr₂Nb₂O₂, and leaves it partly filled, with SrNb₂O₂)", "on_the_relaxed_bare_face": "each element's outermost atom lies at a depth of 0.0 Å for Sr, 0.2 Å for O and 0.5 Å for Nb", "note": "The lattice lengths are the unstrained crystal's, and the bare levels the strained film's.", "bare_work_function_eV": 2.27}, "fit": "2 cells of SrNbO₃(100) on 3 of CdCN₂(11-20), with [011] along [4-40-1], in 89.3 Å² and 232 atoms; the film is strained by +1.2% and −3.6% in the plane and +1.1% along its normal", "values": {"electron_barrier_eV": 1.62, "hole_barrier_eV": 1.97, "work_of_separation_J_per_m2": 1.43, "shortest_distance_across_A": 2.1, "interface_dipole_eV": -1.28}, "standard_errors": {}, "definitions": {"electron_barrier_eV": "The substrate's conduction edge less the Fermi level.", "hole_barrier_eV": "The Fermi level less the substrate's valence edge.", "work_of_separation_J_per_m2": "The energy to part the interface into two relaxed slabs, with the film still strained.", "shortest_distance_across_A": "The shortest distance between an atom of the substrate and one of the film.", "interface_dipole_eV": "How far joining raises the film's levels against the substrate's, from where a common vacuum level puts them."}, "search": ["the learned potential PET-MAD, with D3's dispersion, relaxed 30 placings of 3 pairs of endings, and has a work of separation of 1.59 J/m² for this one", "CdCN₂ ends, before relaxing and in one cell of its face, in CdCN₂, CdCN₂ at 1.8 Å", "SrNbO₃ ends, before relaxing and in one cell of its face, in SrNb₂O₂, O₄ at 1.4 Å, Sr₂Nb₂O₂ at 2.9 Å (the cut goes through a plane of Sr₂Nb₂O₂, and leaves it partly filled, with SrNb₂O₂)"], "other_endings": ["in the same DFT with SrNbO₃ ending in O₂, Sr₂Nb₂O₂ at 1.3 Å, O₄ at 2.7 Å (the cut goes through a plane of O₄, and leaves it partly filled, with O₂), which ranks 0.13 J/m² behind: electron barrier 1.19 eV, hole barrier 2.41 eV, dipole +0.20 eV and work of separation 1.35 J/m², with a bare work function of 3.31 eV for SrNbO₃ and O–Cd nearest across (its joined cell's furthest atom, of N, moved 1.50 Å; less sure, for a rearranged joined cell)", "in the same DFT with SrNbO₃ ending in Sr, O₄ at 1.4 Å, Sr₂Nb₂O₂ at 2.8 Å (the cut goes through a plane of Sr₂Nb₂O₂, and leaves it partly filled, with Sr), which ranks 0.59 J/m² behind: electron barrier 1.76 eV, hole barrier 1.84 eV, dipole −1.64 eV and work of separation 0.85 J/m², with a bare work function of 2.05 eV for SrNbO₃ and Sr–N nearest across (its joined cell's furthest atom, of Sr, moved 0.72 Å)"], "bonding": "shortest distance across 2.10 Å (Nb–N, the film's atom first); contacts within 1.17 times their covalent radii and 0.7 Å of both atoms' shortest: Nb–N 4.5 per nm² at 2.10–2.28 Å, Sr–N 3.4 per nm² at 2.62–2.84 Å, Sr–C 1.1 per nm² at 2.65 Å, Nb–Cd 1.1 per nm² at 2.85 Å, Sr–Cd 1.1 per nm² at 3.26 Å", "structure": {"cell_A": [[-7.64, 5.643, 0.0], [-8.178, -5.643, 0.0], [0.0, 0.0, 48.0]], "symbols": "Cd C N N Cd C N N Cd C N N Cd C N N Cd C N N Cd C N N Cd C N N Cd C N N Cd C N N Cd C N N Cd C N N Cd C N N Cd C N N Cd C N N Cd C N N Cd C N N Cd C N N Cd C N N Cd C N N Cd C N N Cd C N N Cd C N N Cd C N N Cd C N N Cd C N N Cd C N N Cd C N N Cd C N N Cd C N N Cd C N N Cd C N N Cd C N N Cd C N N Sr O O O O Sr O Nb Nb O Sr O O O O Sr O Nb Nb O Sr O O O O Sr O Nb Nb O Sr O O O O Sr O Nb Nb O Sr O O O O Sr O Nb Nb O Sr O O O O Sr O Nb Nb O Sr O O O O Sr O Nb Nb O Sr O O O O Sr O Nb Nb O Sr O O O O Sr O Nb Nb O Sr O O O O Sr O Nb Nb O", "substrate_atoms": 132, "positions_from_the_learned_potential_A": [[-5.27, -0.0, 7.29], [-9.09, 2.82, 7.08], [-8.07, 3.51, 7.09], [-10.1, 2.12, 7.09], [-6.45, 2.82, 8.71], [-7.9, 0.0, 8.9], [-6.82, 0.57, 8.91], [-3.71, -0.57, 8.91], [-5.27, 0.0, 10.64], [-9.09, 2.82, 10.59], [-7.97, 3.31, 10.58], [-10.22, 2.33, 10.58], [-6.46, 2.82, 12.35], [-7.91, 0.0, 12.35], [-6.77, 0.48, 12.35], [-3.77, -0.48, 12.35], [-5.27, 0.0, 14.12], [-9.09, 2.82, 14.12], [-7.96, 3.3, 14.12], [-10.23, 2.35, 14.12], [-6.46, 2.82, 15.89], [-7.91, 0.0, 15.89], [-6.77, 0.48, 15.89], [-3.77, -0.48, 15.89], [-5.27, 0.0, 17.65], [-9.09, 2.82, 17.65], [-7.96, 3.3, 17.65], [-10.23, 2.35, 17.65], [-6.46, 2.82, 19.42], [-7.91, 0.0, 19.42], [-6.77, 0.48, 19.42], [-3.77, -0.48, 19.42], [-5.23, -0.03, 21.11], [-9.09, 2.86, 21.19], [-7.98, 3.36, 21.13], [-10.21, 2.35, 21.24], [-6.46, 2.93, 22.89], [-7.91, -0.1, 22.77], [-6.78, 0.34, 22.72], [-3.82, -0.56, 23.1], [-10.26, 0.14, 24.62], [-9.05, 2.8, 24.85], [-8.15, 2.45, 24.17], [-10.03, 3.17, 25.56], [-15.81, -0.0, 7.29], [-11.99, -2.82, 7.08], [-10.98, -2.13, 7.09], [-4.83, 2.12, 7.09], [-9.36, -2.82, 8.71], [-2.63, 0.0, 8.9], [-1.55, 0.57, 8.91], [-14.26, -0.57, 8.91], [-15.82, 0.0, 10.64], [-3.82, 2.82, 10.59], [-10.87, -2.33, 10.58], [-4.95, 2.33, 10.58], [-9.36, -2.82, 12.35], [-2.64, 0.0, 12.35], [-1.5, 0.48, 12.35], [-14.32, -0.48, 12.35], [-8.18, -5.64, 14.12], [-12.0, -2.82, 14.12], [-10.86, -2.35, 14.12], [-4.95, 2.35, 14.12], [-9.36, -2.82, 15.89], [-2.64, 0.0, 15.89], [-1.5, 0.48, 15.89], [-14.32, -0.48, 15.89], [-8.18, -5.64, 17.65], [-12.0, -2.82, 17.65], [-10.86, -2.35, 17.65], [-4.95, 2.35, 17.65], [-9.36, -2.82, 19.42], [-2.64, 0.0, 19.42], [-1.5, 0.48, 19.42], [-14.32, -0.48, 19.42], [-8.18, -5.63, 21.2], [-3.85, 2.83, 21.31], [-10.9, -2.32, 21.3], [-4.97, 2.33, 21.32], [-9.38, -2.88, 22.92], [-2.69, -0.08, 23.11], [-1.57, 0.43, 23.12], [-14.23, -0.44, 22.97], [-5.65, 0.19, 24.64], [-12.06, -2.45, 25.27], [-10.84, -2.57, 25.38], [-5.11, 3.28, 25.34], [-10.54, -0.0, 7.29], [-6.72, -2.82, 7.08], [-5.71, -2.13, 7.09], [-7.74, -3.52, 7.09], [-11.73, 2.82, 8.71], [-13.17, 0.0, 8.9], [-12.09, 0.57, 8.91], [-8.98, -0.57, 8.91], [-10.54, 0.0, 10.64], [-6.73, -2.82, 10.59], [-5.6, -2.33, 10.58], [-7.85, -3.31, 10.58], [-4.09, -2.82, 12.35], [-13.18, 0.0, 12.35], [-12.05, 0.48, 12.35], [-9.04, -0.48, 12.35], [-10.55, 0.0, 14.12], [-6.73, -2.82, 14.12], [-5.59, -2.35, 14.12], [-7.86, -3.3, 14.12], [-4.09, -2.82, 15.89], [-13.18, 0.0, 15.89], [-12.05, 0.48, 15.89], [-9.04, -0.48, 15.89], [-10.55, 0.0, 17.65], [-6.73, -2.82, 17.65], [-5.59, -2.35, 17.65], [-7.86, -3.3, 17.65], [-4.09, -2.82, 19.42], [-13.18, 0.0, 19.42], [-12.05, 0.48, 19.42], [-9.04, -0.48, 19.42], [-10.56, 0.02, 21.13], [-6.75, -2.86, 21.17], [-5.62, -2.38, 21.19], [-7.88, -3.33, 21.14], [-4.11, -2.76, 22.88], [-13.15, 0.12, 23.08], [-12.05, 0.68, 23.16], [-9.06, -0.55, 22.83], [-8.22, -5.56, 24.97], [-6.76, -3.04, 24.95], [-5.78, -2.74, 25.67], [-7.69, -3.34, 24.28], [-8.05, -1.34, 40.92], [-5.91, 2.99, 39.87], [-9.87, -2.63, 39.86], [-6.47, 0.08, 39.74], [-9.65, 0.12, 39.7], [-3.88, 1.6, 39.06], [-7.78, 4.06, 38.17], [-10.04, -1.3, 38.5], [-13.96, -1.31, 38.52], [-4.09, -0.98, 38.51], [-7.94, 1.54, 38.43], [-5.52, 2.79, 37.15], [-10.44, -2.86, 37.17], [-6.13, -0.04, 36.89], [-9.87, -0.07, 36.87], [-12.01, -1.3, 35.72], [-7.91, 1.77, 35.72], [-10.18, -4.12, 35.62], [-5.9, 1.53, 35.63], [-3.96, 1.26, 35.45], [-8.01, -1.26, 35.56], [-5.68, 3.05, 34.31], [-10.24, -2.6, 34.29], [-6.16, 0.22, 34.1], [-9.77, 0.23, 34.08], [-3.93, 1.54, 32.83], [-7.77, 4.11, 32.78], [-10.01, -1.29, 32.76], [-13.97, -1.29, 32.76], [-4.08, -1.06, 32.74], [-7.92, 1.52, 32.69], [-5.71, 2.87, 31.41], [-10.29, -2.79, 31.42], [-6.16, 0.04, 31.25], [-9.79, 0.02, 31.27], [-11.98, -1.27, 29.91], [-7.9, 1.74, 30.03], [-10.13, -4.11, 29.88], [-5.94, 1.53, 29.89], [-3.94, 1.26, 29.91], [-7.98, -1.24, 29.79], [-5.54, 3.03, 28.55], [-10.33, -2.65, 28.5], [-6.12, 0.2, 28.43], [-9.81, 0.12, 28.44], [-3.94, 1.42, 27.28], [-7.74, 3.71, 27.5], [-9.94, -1.27, 27.08], [-14.01, -1.24, 27.12], [-4.01, -1.09, 27.28], [-7.79, 4.3, 40.92], [-6.18, -2.65, 39.87], [-9.61, 3.01, 39.86], [-14.38, 0.08, 39.74], [-1.74, 0.12, 39.7], [-11.79, 1.6, 39.06], [-8.05, -1.58, 38.17], [-2.13, -1.3, 38.5], [-6.06, -1.31, 38.52], [-12.0, -0.98, 38.51], [-8.21, -4.11, 38.43], [-5.79, -2.85, 37.15], [-10.17, 2.78, 37.17], [-14.04, -0.04, 36.89], [-1.96, -0.07, 36.87], [-4.11, -1.3, 35.72], [-8.18, -3.87, 35.72], [-9.91, 1.53, 35.62], [-6.17, -4.11, 35.63], [-11.87, 1.26, 35.45], [-7.74, 4.38, 35.56], [-5.95, -2.6, 34.31], [-9.97, 3.05, 34.29], [-14.07, 0.22, 34.1], [-1.86, 0.23, 34.08], [-11.84, 1.54, 32.83], [-8.04, -1.53, 32.78], [-2.11, -1.29, 32.76], [-6.06, -1.29, 32.76], [-11.99, -1.06, 32.74], [-8.19, -4.13, 32.69], [-5.95, -2.8, 31.43], [-9.99, 2.84, 31.44], [-14.08, 0.04, 31.25], [-1.86, 0.04, 31.27], [-4.11, -1.32, 29.97], [-8.19, -3.81, 30.05], [-9.87, 1.5, 29.91], [-6.23, -4.11, 29.87], [-11.88, 1.29, 29.87], [-7.72, 4.35, 29.93], [-5.99, -2.56, 28.63], [-10.04, 3.02, 28.63], [-14.2, 0.2, 28.42], [-1.82, 0.16, 28.42], [-11.72, 1.65, 27.1], [-8.06, -1.39, 27.0], [-9.53, 4.25, 27.19], [-5.98, -1.25, 27.09], [-12.09, -0.84, 27.27]], "relaxed_positions_A": [[-5.27, -0.0, 7.29], [-9.09, 2.82, 7.08], [-8.07, 3.51, 7.09], [-10.1, 2.12, 7.09], [-6.45, 2.82, 8.71], [-7.9, 0.0, 8.9], [-6.82, 0.57, 8.91], [-3.71, -0.57, 8.91], [-5.27, 0.0, 10.64], [-9.09, 2.82, 10.59], [-7.97, 3.31, 10.58], [-10.22, 2.33, 10.58], [-6.46, 2.82, 12.35], [-7.91, 0.0, 12.35], [-6.77, 0.48, 12.35], [-3.77, -0.48, 12.35], [-5.27, 0.0, 14.12], [-9.09, 2.82, 14.12], [-7.96, 3.3, 14.12], [-10.23, 2.35, 14.12], [-6.46, 2.82, 15.89], [-7.91, 0.0, 15.89], [-6.77, 0.48, 15.89], [-3.77, -0.48, 15.89], [-5.27, 0.0, 17.65], [-9.09, 2.82, 17.65], [-7.96, 3.3, 17.65], [-10.23, 2.35, 17.65], [-6.46, 2.82, 19.42], [-7.91, 0.0, 19.42], [-6.77, 0.48, 19.42], [-3.77, -0.48, 19.42], [-5.19, -0.04, 21.21], [-9.08, 2.88, 21.19], [-7.96, 3.38, 21.14], [-10.21, 2.4, 21.24], [-6.4, 2.98, 22.83], [-7.87, -0.08, 22.71], [-6.75, 0.39, 22.76], [-3.63, -0.53, 22.92], [-10.15, 0.1, 24.6], [-8.95, 2.81, 24.83], [-7.92, 2.46, 24.33], [-10.03, 3.14, 25.38], [-15.81, -0.0, 7.29], [-11.99, -2.82, 7.08], [-10.98, -2.13, 7.09], [-4.83, 2.12, 7.09], [-9.36, -2.82, 8.71], [-2.63, 0.0, 8.9], [-1.55, 0.57, 8.91], [-14.26, -0.57, 8.91], [-15.82, 0.0, 10.64], [-3.82, 2.82, 10.59], [-10.87, -2.33, 10.58], [-4.95, 2.33, 10.58], [-9.36, -2.82, 12.35], [-2.64, 0.0, 12.35], [-1.5, 0.48, 12.35], [-14.32, -0.48, 12.35], [-8.18, -5.64, 14.12], [-12.0, -2.82, 14.12], [-10.86, -2.35, 14.12], [-4.95, 2.35, 14.12], [-9.36, -2.82, 15.89], [-2.64, 0.0, 15.89], [-1.5, 0.48, 15.89], [-14.32, -0.48, 15.89], [-8.18, -5.64, 17.65], [-12.0, -2.82, 17.65], [-10.86, -2.35, 17.65], [-4.95, 2.35, 17.65], [-9.36, -2.82, 19.42], [-2.64, 0.0, 19.42], [-1.5, 0.48, 19.42], [-14.32, -0.48, 19.42], [-8.16, -5.59, 21.21], [-3.82, 2.83, 21.25], [-10.88, -2.32, 21.26], [-4.95, 2.34, 21.23], [-9.36, -2.85, 22.9], [-2.52, -0.06, 23.0], [-1.39, 0.46, 23.08], [-14.09, -0.42, 22.82], [-6.59, 0.74, 25.16], [-12.02, -2.55, 25.18], [-10.8, -2.63, 25.32], [-5.08, 3.12, 25.25], [-10.54, -0.0, 7.29], [-6.72, -2.82, 7.08], [-5.71, -2.13, 7.09], [-7.74, -3.52, 7.09], [-11.73, 2.82, 8.71], [-13.17, 0.0, 8.9], [-12.09, 0.57, 8.91], [-8.98, -0.57, 8.91], [-10.54, 0.0, 10.64], [-6.73, -2.82, 10.59], [-5.6, -2.33, 10.58], [-7.85, -3.31, 10.58], [-4.09, -2.82, 12.35], [-13.18, 0.0, 12.35], [-12.05, 0.48, 12.35], [-9.04, -0.48, 12.35], [-10.55, 0.0, 14.12], [-6.73, -2.82, 14.12], [-5.59, -2.35, 14.12], [-7.86, -3.3, 14.12], [-4.09, -2.82, 15.89], [-13.18, 0.0, 15.89], [-12.05, 0.48, 15.89], [-9.04, -0.48, 15.89], [-10.55, 0.0, 17.65], [-6.73, -2.82, 17.65], [-5.59, -2.35, 17.65], [-7.86, -3.3, 17.65], [-4.09, -2.82, 19.42], [-13.18, 0.0, 19.42], [-12.05, 0.48, 19.42], [-9.04, -0.48, 19.42], [-10.55, 0.08, 21.15], [-6.7, -2.85, 21.16], [-5.55, -2.4, 21.25], [-7.83, -3.3, 21.07], [-4.1, -2.68, 23.1], [-13.02, 0.14, 22.98], [-11.93, 0.71, 23.13], [-9.02, -0.54, 22.74], [-7.94, -5.51, 24.85], [-6.65, -2.89, 24.77], [-5.62, -2.57, 25.4], [-7.62, -3.26, 24.18], [-8.08, -1.43, 40.87], [-5.94, 2.91, 39.83], [-9.9, -2.72, 39.82], [-6.5, -0.01, 39.7], [-9.68, 0.03, 39.65], [-3.91, 1.51, 39.01], [-7.81, 3.98, 38.13], [-10.07, -1.39, 38.46], [-13.99, -1.4, 38.48], [-4.12, -1.07, 38.47], [-7.97, 1.45, 38.39], [-5.55, 2.71, 37.1], [-10.47, -2.95, 37.13], [-6.16, -0.13, 36.85], [-9.9, -0.16, 36.83], [-12.04, -1.39, 35.67], [-7.94, 1.68, 35.68], [-10.21, -4.2, 35.58], [-5.93, 1.44, 35.59], [-3.99, 1.17, 35.4], [-8.04, -1.35, 35.51], [-5.71, 2.96, 34.26], [-10.27, -2.68, 34.25], [-6.19, 0.14, 34.06], [-9.8, 0.14, 34.04], [-3.96, 1.45, 32.79], [-7.8, 4.02, 32.74], [-10.04, -1.38, 32.72], [-14.0, -1.38, 32.72], [-4.11, -1.14, 32.7], [-7.95, 1.43, 32.64], [-5.74, 2.79, 31.36], [-10.3, -2.87, 31.39], [-6.2, -0.03, 31.24], [-9.8, -0.06, 31.24], [-12.04, -1.37, 29.83], [-7.94, 1.67, 29.94], [-10.16, -4.19, 29.86], [-5.97, 1.46, 29.85], [-3.97, 1.18, 29.91], [-8.02, -1.36, 29.73], [-5.6, 2.87, 28.49], [-10.36, -2.76, 28.47], [-6.11, 0.02, 28.48], [-9.84, 0.0, 28.42], [-3.95, 1.38, 27.19], [-7.78, 3.81, 27.32], [-9.98, -1.37, 27.03], [-14.06, -1.33, 27.03], [-4.05, -1.11, 27.12], [-7.82, 4.21, 40.87], [-6.21, -2.74, 39.83], [-9.63, 2.93, 39.82], [-14.41, -0.01, 39.7], [-1.77, 0.03, 39.65], [-11.82, 1.51, 39.01], [-8.07, -1.67, 38.13], [-2.16, -1.39, 38.46], [-6.08, -1.4, 38.48], [-12.03, -1.07, 38.47], [-8.23, -4.19, 38.39], [-5.82, -2.94, 37.1], [-10.2, 2.69, 37.13], [-14.07, -0.13, 36.85], [-1.99, -0.16, 36.83], [-4.14, -1.39, 35.67], [-8.21, -3.96, 35.68], [-9.94, 1.44, 35.58], [-6.2, -4.2, 35.59], [-11.9, 1.17, 35.4], [-7.77, 4.3, 35.51], [-5.98, -2.68, 34.26], [-10.0, 2.96, 34.25], [-14.1, 0.14, 34.06], [-1.89, 0.14, 34.04], [-11.87, 1.45, 32.79], [-8.07, -1.62, 32.74], [-2.14, -1.38, 32.72], [-6.09, -1.38, 32.72], [-12.02, -1.14, 32.7], [-8.22, -4.21, 32.64], [-5.99, -2.87, 31.36], [-10.02, 2.76, 31.38], [-14.12, -0.04, 31.23], [-1.88, -0.04, 31.24], [-4.16, -1.4, 29.92], [-8.21, -3.93, 29.98], [-9.91, 1.4, 29.86], [-6.25, -4.21, 29.82], [-11.9, 1.19, 29.85], [-7.74, 4.28, 29.84], [-5.98, -2.72, 28.52], [-10.12, 2.89, 28.52], [-14.16, 0.04, 28.43], [-1.89, 0.04, 28.41], [-11.83, 1.55, 26.99], [-8.08, -1.55, 27.01], [-9.68, 4.18, 27.17], [-6.05, -1.31, 27.04], [-12.09, -0.95, 27.18]], "largest_force_eV_per_A": 0.056}, "notes_on_the_results": {"warnings": ["The joined cell has rearranged, moving an atom of Cd in CdCN₂ by 1.6 Å, and another search could end elsewhere.", "Alone, the slab of SrNbO₃ has rearranged, moving an atom of O by 1.3 Å. Its bare levels are that slab's, and the work is measured against it."]}, "run_times": ["structure search with the learned potential PET-MAD and D3 (232 atoms): 1,187 s on 16 vCPUs (AMD EPYC).", "r²SCAN+rVV10 potentials and edges of a bulk crystal in our DFT code (4 atoms): 4 s on 16 vCPUs (AMD EPYC).", "HSE06 band edges of a bulk crystal in our DFT code (4 atoms): 6 s on 16 vCPUs (AMD EPYC).", "r²SCAN+rVV10 relaxation of a slab in our DFT code, 5 runs (100 to 232 atoms): 504 to 6,159 s each on 16 vCPUs (AMD EPYC, Intel Xeon).", "r²SCAN+rVV10 single point of a slab in our DFT code (232 atoms): 1,350 s on 60 vCPUs (Intel Xeon).", "r²SCAN+rVV10 relaxation of a slab in our DFT code, 6 runs (100 to 232 atoms): 95 to 3,059 s each on 16 vCPUs (AMD EPYC, Intel Xeon).", "r²SCAN+rVV10 single point of a slab in our DFT code, 2 runs (100 to 132 atoms): 122 to 440 s each on 16 vCPUs (Intel Xeon).", "r²SCAN+rVV10 single point of a slab in our DFT code, 2 runs (100 atoms): 485 to 552 s each on 16 vCPUs (AMD EPYC, Intel Xeon).", "r²SCAN+rVV10 single point of a slab in our DFT code, 2 runs (232 atoms): 382 to 656 s each on 60 vCPUs (Intel Xeon)."]}